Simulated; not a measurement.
{"formula": "BiIrF8", "space_group": "P2_1/m", "property": "effective masses", "method": {"name": "r²SCAN+rVV10 without spin–orbit coupling or phonons, as the bare bands' conductivity masses, averaged over each edge's carriers at 300 K", "program": "The DFT code and BoltzTraP2 26.3.1", "known_error": "We have no test on magnets or on bands as narrow as its electrons' and holes', whose masses depend strongly on the functional, and whose real carriers often hop as small polarons."}, "notes": ["A carrier's mass is the harmonic mean over directions.", "The distance to the next band is the least at one k-point, among the states within 0.1 eV of the edge.", "Spin–orbit coupling on its heavy atoms can change the masses markedly.", "The moments are held in their order, which a real crystal may have lost at 300 K. Another order, even of nearly the same energy, can halve or double a heavy mass.", "Values are capped at 50 mₑ. A heavier mass is only rough, and the interpolation's noise can make it far too light.", "Coordinates of k are in the reciprocal axes of the conventional cell.", "The remaining notes are on the crystal's structure and ground state.", "Without a U, the gap in r²SCAN+rVV10 of a compound with moments on an open d shell can be several times too narrow.", "The magnetic orders were compared without spin–orbit coupling, which is strong on Ir, and can change which is lowest.", "r²SCAN+rVV10 can choose the wrong magnetic order, or give one to a crystal that really has none."], "caution": "Some of these results are doubtful; see the notes after them.", "structure": {"cell": {"a": 6.268, "b": 6.779, "c": 7.02, "beta": 106.42}, "sites": [["Bi", "2e", 0.0719, 0.25, 0.4335], ["Ir", "2e", 0.6986, 0.25, 0.8106], ["F", "2e", 0.445, 0.25, 0.8993], ["F", "2e", 0.5038, 0.25, 0.5486], ["F", "2e", 0.8947, 0.25, 0.0759], ["F", "2e", 0.9732, 0.25, 0.729], ["F", "4f", 0.1996, 0.5368, 0.6063], ["F", "4f", 0.2906, 0.0229, 0.1928]], "relaxed_in": "r²SCAN+rVV10", "starting_structure": "a guess, made by putting other elements into another crystal's structure, and relaxing or resizing it with learned potentials"}, "values": {"electron_mass_mₑ": "over 50", "electron_masses_by_direction_mₑ": {"along b": "over 50", "at 10° from [101]": "over 50", "at 3° from [10−1]": "over 50"}, "electron_density_of_states_mass_mₑ": 27, "effective_density_of_conduction_states_at_300_K_per_cm3": 3.4e+21, "conduction_bottom_at": "zone-boundary point k = (0.5, 0.5, 0)", "distance_to_the_next_conduction_band_of_its_spin_eV": 0.04, "hole_mass_mₑ": 14, "hole_masses_by_direction_mₑ": {"at 5° from a": 5.2, "at 5° from the normal to the ab plane": "over 50", "along b": "over 50"}, "hole_density_of_states_mass_mₑ": 14, "effective_density_of_valence_states_at_300_K_per_cm3": 1.3e+21, "valence_top_at": "zone-boundary point k = (0.5, 0.5, 0)", "distance_to_the_next_valence_band_of_its_spin_eV": 0.43}, "ground_state": {"method": "r²SCAN+rVV10", "program": "dft", "energy_above_hull_meV_per_atom": 8, "magnetic_order": "antiferromagnetic"}, "notes_on_the_results": {"notes": ["Electrons, whose edge lies at the zone-boundary point k = (0.5, 0.5, 0): 100 mₑ along b, 190 at 10° from [101] and 410 at 3° from [10−1], with a harmonic mean of 170. Their density-of-states mass, with all bands and valleys, is 26.6 mₑ. At the edge's own wavevector, the next band of its spin lies 0.08 eV higher. Among the states within 0.1 eV of the edge, that vertical distance falls to about 0.04 eV.", "Holes, whose edge lies at the zone-boundary point k = (0.5, 0.5, 0): 5.17 mₑ at 5° from a, 53 at 5° from the normal to the ab plane and 310 along b, with a harmonic mean of 13.9. Their density-of-states mass, with all bands and valleys, is 13.9 mₑ. At the edge's own wavevector, the next band of its spin lies 0.44 eV lower. Among the states within 0.1 eV of the edge, that vertical distance falls to about 0.43 eV.", "The gap of these bands, 0.55 eV, is well under HSE06's, 2.06, so their edges may be other states than the real ones, or have other shapes."]}, "run_times": {"this_property": ["r²SCAN+rVV10 single point with band energies, 4 runs (20 atoms, 150 k-points, spin-polarised): from 53 s (bands at 62 k-points) to 95 s (bands at 320 k-points) on 16 vCPUs (AMD EPYC), summing to 5.2 min.", "BoltzTraP2, band interpolation and Boltzmann transport (20 atoms, 8 bands, 208 irreducible k-points): 4 s on 4 vCPUs (AMD EPYC).", "Together these used 83 vCPU-minutes."]}}